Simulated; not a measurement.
{"reaction": "MoOCl4 + H2O → Mo(OH)2Cl4", "what": "Addition in the gas: the H–OH bond of H2O adds across Mo=O, with OH going to Mo.", "about": "One reaction of two uncharged molecules in the gas. The first is a precursor for atomic layer or chemical vapour deposition, a fragment of one or the product of its earlier exchanges, and the other a co-reactant, etchant, by-product or radical that it may meet. Such reactions run where doses overlap, and are only analogues of those on a surface. The reaction was listed by rule, so the same pair may react faster in another way, and its molecules may never have been made. Each is taken as a monomer, though some, such as BH3 and many of Al's, dimerise. Formulas show which atoms are joined, and no multiple bonds.", "method": {"program": "PySCF 2.15.1, in Gaussian basis sets with density fitting. Elements beyond Kr have scalar-relativistic core potentials, and lighter ones no relativity.", "search": "The learned potential OrbMol-v2 searched each molecule's shapes, conformers and spins. It sought the path from random guesses with the bonds half made, and by drawing the free molecules together, and followed each saddle down on both sides. Isomers of one complex are taken to interconvert freely.", "structures": "The lowest few forms of each molecule and the lowest path's saddles were relaxed in ωB97X-D3(BJ), in def2-TZVP with def2-SVP on C and H. So were that path's intermediates, and the reactants' complex and the deepest one where the potential binds them by over 34 kJ/mol, in one whole spin. That functional also gave the harmonic vibrations (by finite differences), the dipoles, the Mayer bond orders and the Hirshfeld charges, whose free atoms are spherical, spin-restricted Hartree–Fock ones.", "energies": "Single points on those structures in def2-TZVPD, with no counterpoise correction. ωB97M-V is the main method, and each molecule has the spin that is lowest in it. Open shells are unrestricted, and so is a singlet saddle, pair's complex or molecule with a partly filled d shell, where ωB97X-D3(BJ) finds that lower. Those states were tested for stability only in that functional, from which the others start. The d⁰ molecules of Cr, Ru and Os were tested too, unless a doubt says otherwise, but are taken as open shells only where all four functionals prefer that by 8 kJ/mol or more, since exact exchange favours it. Other singlet molecules are restricted and untested. r²SCAN has no exact exchange, and usually puts barriers too low. Spin–orbit coupling is left out, but for the levels of free O, OH and halogen atoms, which are from separate first-order PBE0 runs in our DFT code.", "CCSD(T)": "On restricted Hartree–Fock orbitals with a frozen core, in def2-TZVPP, plus MP2's change on going to def2-QZVPP. It isn't extrapolated to a complete basis. Transition metals' outer s and p shells, and the d shells of Ga to Br and In to I, are correlated in these valence bases with no counterpoise correction, which overbinds their saddles and complexes (by up to 26 kJ/mol, or 39%, in a few tests in MP2).", "thermal_terms": "Ideal gases at 1 bar, of rigid rotors with unscaled harmonic vibrations, each in one conformer. The entropy of modes under about 100 cm⁻¹ is damped by Grimme's formula. All the methods share these terms.", "rates": "Transition-state theory from the free reactants over each saddle, with Eckart's tunnelling. That is in series with their meeting, as hard spheres 5 Å across, and with the products' parting, by detailed balance with such a meeting (or for a single product, with its falling apart at kT/h). They're forward rates, in the limit of high pressure, with any complex in a steady state. An error of 10 kJ/mol changes one eightfold at 300 °C. The shared entropies' error can be tenfold too, and isn't in the spread."}, "known_errors": ["Against measurements on small molecules, ωB97M-V missed three of our five marks. Its reaction enthalpies are off by 7 kJ/mol on average (8%) in 27 cases with no transition metal, which passed, and by 20 (24%) in 14 with one, which missed. Its 16 rates of abstraction are off threefold on average, which passed. Its 12 other rates are off twentyfold, and their changes between like cases by 106%, which missed. The worst are its only two of transition metals: Ti(NMe2)4 with NH3 is ten million times too slow, for no known reason, and Fe(CO)4 with H2, which changes spin, 20,000 times too fast. Its 20 activation energies are off by 7 kJ/mol (42%), which missed. In that order CCSD(T), which lacks that Ti case, is off by 6%, 16%, elevenfold, eightfold and 21%. Four more cases have no calculated rate. Nearly all the rates are of silanes and germanes, and none is of Mo, W, Ru, Rh or Ir, nor of an exchange between centres, a silylation, an addition to an oxo or a transfer of O.", "In 47 random cases with a rate, most of them small, a separate search from other random starts gave one over ten times higher in 1 (2%), by 300,000 times, and over ten times lower in 2.", "DFT refines only the potential's lowest saddle for a stage, unless that fails. "], "molecules": {"MoOCl4": {"spin": "singlet", "charges_e": ["Mo +0.82"], "dipole_D": 0.01, "symmetry_number": 4}, "H2O": {"spin": "singlet", "reacting_bonds": ["H–O 0.96 Å, order 1.00"], "dipole_D": 2.05, "symmetry_number": 2}, "Mo(OH)2Cl4": {"spin": "singlet", "reacting_bonds": ["Mo–O 1.82 Å, order 1.26", "H–O 0.97 Å, order 0.92"], "charges_e": ["Mo +0.84"], "dipole_D": 1.26, "symmetry_number": 2}}, "the_parted_bond_in_the_product": "H–O 4.07 Å, order 0.00", "reaction_enthalpy_at_298_K_kJ_mol": {"ωB97M-V": 62.6, "PW6B95-D3(BJ)": 52.9, "PBE0-D3(BJ)": 50.9, "r²SCAN-D4": 32.3, "CCSD(T)": 75.4, "range": "43.1 kJ/mol, 79% of their mean size", "signs": "agree"}, "of_which_zero_point_kJ_mol": 7.9, "reaction_entropy_at_298_K_J_mol_K": -148.1, "ωB97M-V_reaction_free_energy_at_1_bar_kJ_mol": {"100 °C": 118.0, "200 °C": 133.0, "300 °C": 147.7, "400 °C": 162.2}, "paths": [{"whole_spin": "singlet", "tries": 192, "path": "The lowest found. A lower one may exist.", "stages": [{"saddle_between": "the reactants' complex and the product, by descents in DFT", "imaginary_mode_cm-1": "1360i", "enthalpy_over_the_free_reactants_at_298_K_kJ_mol": {"ωB97M-V": 123.2, "PW6B95-D3(BJ)": 114.0, "PBE0-D3(BJ)": 108.9, "r²SCAN-D4": 90.8, "CCSD(T)": 127.6, "range": "36.8 kJ/mol, 33% of their mean size", "signs": "agree"}, "of_which_zero_point_kJ_mol": -1.1, "entropy_at_298_K_J_mol_K": -144.7, "parting": ["H–O 1.29 Å, order 0.33"], "forming": ["Mo–O 2.06 Å, order 0.74", "H–O 1.15 Å, order 0.55"], "charge_on_the_first_reactants_atoms_e": -0.05, "structure_Å": "Mo 0.00 0.00 0.00; Cl 0.87 1.37 1.58; Cl 1.77 -1.36 0.28; Cl -0.47 -1.26 -1.86; Cl 0.47 1.68 -1.49; O -1.20 -0.75 1.04; O -1.83 0.94 -0.14; H -2.04 -0.07 0.65; H -2.17 1.43 -0.89"}], "lowest_complexes_found": [{"what": "the reactants' complex", "enthalpy_over_the_free_reactants_at_298_K_kJ_mol": {"ωB97M-V": -56.8, "PW6B95-D3(BJ)": -52.0, "PBE0-D3(BJ)": -50.1, "r²SCAN-D4": -54.0, "range": "6.7 kJ/mol, 13% of their mean size", "signs": "agree"}, "entropy_at_298_K_J_mol_K": -127.3, "parting": ["H–O 0.97 Å, order 0.96"], "forming": ["Mo–O 2.44 Å, order 0.29", "H–O 4.49 Å, order 0.00"], "charge_on_the_first_reactants_atoms_e": -0.14}]}], "rates": {"°C": [100, 200, 300, 400], "log10_rate_constant_cm3_per_molecule_and_s": {"ωB97M-V": [-30.6, -27.1, -24.7, -22.9], "PW6B95-D3(BJ)": [-29.3, -26.1, -23.8, -22.2], "PBE0-D3(BJ)": [-28.6, -25.5, -23.4, -21.8], "r²SCAN-D4": [-26.1, -23.5, -21.7, -20.4], "CCSD(T)": [-31.3, -27.6, -25.1, -23.3], "range": [5.2, 4.1, 3.4, 2.9]}, "ωB97M-V_log10_chance_per_collision": [-21.4, -17.8, -15.5, -13.8], "ωB97M-V_limited_at_300_°C_by": "a saddle", "ωB97M-V_tunnelling_factor_at_the_highest_saddle": [4.0, 2.2, 1.7, 1.5]}, "doubts": ["A single product has to lose its energy in collisions, so at a reactor's low pressure the rate can be far lower, or the product may fall apart in another way."], "run_times": ["search over shapes, conformers and spins, with the learned potential OrbMol-v2, 3 runs (3 to 9 atoms): 13 to 44 s each on 4 vCPUs (AMD EPYC, Intel Xeon).", "ωB97X-D3(BJ) relaxations and vibrations, and single points in four functionals, in PySCF, 2 runs (6 to 9 atoms): 326 to 1,638 s each on 8 vCPUs (AMD EPYC).", "ωB97X-D3(BJ) relaxations and vibrations, and single points in four functionals, in PySCF (3 atoms): 18 s on 4 vCPUs (AMD EPYC).", "search for a reaction's path, with the learned potential OrbMol-v2, 2 runs (9 atoms): 177 to 212 s each on 16 vCPUs (AMD EPYC, Intel Xeon).", "ωB97X-D3(BJ) saddle search and vibrations, and single points in four functionals, in PySCF (9 atoms): 1,602 s on 8 vCPUs (AMD EPYC).", "ωB97X-D3(BJ) relaxation of a complex, its vibrations, and single points in four functionals, in PySCF (9 atoms): 551 s on 8 vCPUs (AMD EPYC).", "CCSD(T) in a triple-zeta basis, and MP2 in that and a quadruple-zeta one, in PySCF, 2 runs (9 atoms): 1,297 to 1,600 s each on 16 vCPUs (AMD EPYC, Intel Xeon).", "CCSD(T) in a triple-zeta basis, and MP2 in that and a quadruple-zeta one, in PySCF (6 atoms): 504 s on 8 vCPUs (AMD EPYC).", "CCSD(T) in a triple-zeta basis, and MP2 in that and a quadruple-zeta one, in PySCF (3 atoms): 5 s on 4 vCPUs (AMD EPYC)."]}